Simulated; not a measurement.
{"series": "Adsorption of the radicals CH3, NH2, OH and F on hydroxylated monoclinic ZrO₂(-111), with 4.5 bridging OH per nm²", "what_changes": "the element", "about": "These values are gathered from the members' own records, and the series may have further members that aren't given here. A pair of members is compared in the methods that have both. The methods disagree on it if two put it in opposite orders, each by more than any stated margin, and it's otherwise too close to tell if one is within that margin. Signs are counted likewise. A percentage is null where the mean size is within the margin. Agreement between methods doesn't show that they're right.", "quantities": [{"quantity": "adsorption energy, in eV", "methods_and_checks": ["Plane-wave PAW DFT, with one adsorbate in a periodic slab's cell. A learned potential proposed the poses, r²SCAN+rVV10 relaxed the best, and the other functionals took its lowest structure, which they relaxed again on metals and left as it was elsewhere, so another form may be lower in them. Each value is for the lowest structure found in which the adsorbate stays whole, counted from the clean slab and the free adsorbate, and is negative for binding. A member that reacted in every start, or in effect in its lowest structure, is missing. Reactions weren't searched for and no barrier was calculated, so a member with no remark on a lower product may be only metastable too. Members can also differ in their cell, as each one's coverage shows, and unlike surfaces in their slab's thickness and in how fully they're ended."], "members": [{"member": "CH3", "note": "0.8 per nm²; C bonded to the surface's Zr at 2.86 Å; its class is unchecked against measurements", "r²SCAN+rVV10": -0.42, "rev-vdW-DF2": -0.39, "RPBE-D3": -0.38, "HSE06-D3": -0.43, "ωB97M-V": -0.42}, {"member": "NH2", "note": "0.8 per nm²; N bonded to the surface's Zr at 2.35 Å, hydrogen-bonded; its class is unchecked against measurements", "r²SCAN+rVV10": -1.07, "rev-vdW-DF2": -1.07, "RPBE-D3": -0.94, "HSE06-D3": -1.0, "ωB97M-V": -0.99}, {"member": "OH", "note": "0.8 per nm²; O bonded to the surface's Zr at 2.35 Å; its class is unchecked against measurements", "r²SCAN+rVV10": -1.64, "rev-vdW-DF2": -1.71, "RPBE-D3": -1.35, "HSE06-D3": -1.38, "ωB97M-V": -1.35}, {"member": "F", "note": "0.8 per nm²; F bonded to the surface's Zr at 2.00 Å, hydrogen-bonded, with 1 Zr–O bond of the slab opened; its class is unchecked against measurements", "r²SCAN+rVV10": -2.95, "rev-vdW-DF2": -3.09, "RPBE-D3": -2.78, "HSE06-D3": -2.74, "ωB97M-V": -2.55}], "agreement": {"margin": 0.05, "all methods": {"on_each_member's_sign": {"agree": 4, "disagree": 0}, "on_each_pair's_order": {"agree": 6, "disagree": 0}}, "rev-vdW-DF2 against r²SCAN+rVV10": {"on_each_member's_sign": {"agree": 4, "disagree": 0}, "on_each_pair's_order": {"agree": 6, "disagree": 0}, "mean_difference": -0.045, "mean_absolute_difference_as_percent_of_the_mean_size": 3.9, "mean_absolute_difference_in_changes_between_members_as_percent_of_their_mean_size": 7.1}, "RPBE-D3 against r²SCAN+rVV10": {"on_each_member's_sign": {"agree": 4, "disagree": 0}, "on_each_pair's_order": {"agree": 6, "disagree": 0}, "mean_difference": 0.158, "mean_absolute_difference_as_percent_of_the_mean_size": 10.4, "mean_absolute_difference_in_changes_between_members_as_percent_of_their_mean_size": 9.7}, "HSE06-D3 against r²SCAN+rVV10": {"on_each_member's_sign": {"agree": 4, "disagree": 0}, "on_each_pair's_order": {"agree": 6, "disagree": 0}, "mean_difference": 0.133, "mean_absolute_difference_as_percent_of_the_mean_size": 9.0, "mean_absolute_difference_in_changes_between_members_as_percent_of_their_mean_size": 11.6}, "ωB97M-V against r²SCAN+rVV10": {"on_each_member's_sign": {"agree": 4, "disagree": 0}, "on_each_pair's_order": {"agree": 6, "disagree": 0}, "mean_difference": 0.193, "mean_absolute_difference_as_percent_of_the_mean_size": 12.7, "mean_absolute_difference_in_changes_between_members_as_percent_of_their_mean_size": 17.3}}}]}